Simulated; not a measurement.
{"film": "amorphous InGaZnO₄ (cooled at 270 K/ps)", "defect": "one F in place of an O", "series": "F atoms in place of O in amorphous InGaZnO₄ (cooled at 270 K/ps), from site to site", "method": "Plane-wave PAW DFT in our DFT code, at the one k-point (¼, ¼, ¼) and at the film's own fixed lattice. r²SCAN found the structures, with the middle of a smooth cutoff at 330 eV in the searches and then at 540 eV. HSE06, DD-PBE0 and HISS are single points at those structures, at 510 eV. DD-PBE0 has 1/ε∞ = 0.279 of exact exchange, by the film's calculated ε∞, and HISS is a double range-separated hybrid. An even number of electrons was relaxed without spin, and then tested for a lower magnetic state in r²SCAN, but not in the hybrids. \"HSE06, relaxed\" is no single point, but has each structure converged again in HSE06. At each charge DFT relaxed starting structures about the site. Where a first round of those gave a form of the wanted sort, with an even number of electrons, a learned potential proposed more. The lowest form of that sort was taken, which needn't be the lowest in the cell. Where hops were searched, it then settled, step by step, into any lower minimum that it reaches with its charge kept, either over less than 0.2 eV or, if that minimum is no hop away, by a way no higher than its lowest hop. The film wasn't annealed about it. At +1 it's the ion F⁻ at the chosen O's site, or within 2.5 Å of it. At −1, r²SCAN searched for a form that traps two further electrons on metals, of which one lies within 4.2 Å of that site or of the ion. Where there is none, or the level (+1/−1) lies over the conduction edge, it's a shallow donor as far as this search shows, and any such trap is at most metastable. Its starts had the ion at or beside its site, so that form and level are for an ion that has had no time to diffuse away. Parting into a neutral vacancy and a distant ion is often lower, and is estimated apart, where both were calculated. That adds the vacancy's formation energy to that of the added ion that is its cell's lowest in r²SCAN, with no interaction or barrier. Charge 0 wasn't searched, since all three traps of one electron that we tested gave it to the band in a larger cell. A hop moves the defect by over 1.5 Å, or changes which anions are bonded to each other. It keeps its charge all the way, and in r²SCAN has a barrier back of at least 0.15 eV. Ways on which the charge leaves for a band weren't aimed at, and don't count. A move of under 2.5 Å counts only if the ion both loses a metal and gains one. Changing places with an O was hardly searched. A hop may only cross the void that it's in, and leaving that can take several times as much, so the lowest doesn't show how mobile it is. Its hops were aimed at places between the film's atoms. Most leave its own site vacant, though an O may move in. Those by way of a second vacancy, which may be far lower, weren't searched. A hop's barrier is r²SCAN's highest saddle over the start, with no zero-point energy or correction for images. Where it has several, those within 0.1 eV of that one were tested too, and some lower ones, as where its prefactor is large. Its rate adds the waiting time over any of them that lengthens the wait by a quarter or more in some method. An untested one may still be the slowest. A rate is along that one way, and counts no time in any minimum but the start. A hop's end may fall further. A single hop may be undone, so these aren't the activation energies of diffusion. Climbing-image nudged elastic bands (NEBs) ran towards the likeliest neighbouring minima. A saddle was sought at each hump, and any that converged was relaxed down both sides, until saddles, or NEBs with no hump, joined the two ends, or a few rounds had run. The lowest hops found are given, with each sort of end in turn. Rates are from harmonic transition-state theory with quantum modes and no thermal expansion, times Skodje and Truhlar's tunnelling factor for a parabolic barrier. A prefactor is one saddle's rate divided by exp(−barrier/kT), so it includes the zero-point energy, which the barrier leaves out. Every method's rate has r²SCAN's prefactor, in which any other mode within 15 cm⁻¹ of zero counts as 15. The modes are the whole cell's, at the lower cutoff. Structures and charges are r²SCAN's. A way that was still unjoined after a few rounds of NEBs was dropped, unless those put it under every joined hop, in which case more were run. In, Ga and Zn count as bonded to O, F or N within 2.65, 2.35 and 2.5 Å, and to Cl within 0.35 more. Two anions are bonded within 2.1 Å, or 2.3 with Cl. A metal's count of O leaves out an added O₂. Its bond to O is broken or made if it passes that length by 0.15 Å on both sides.", "film's_making": "The film is modelled by 8 cubic, periodic and stoichiometric cells of 168 atoms, with no surface and no hydrogen of their own. A learned potential cooled each from a melt, at 270 K/ps from 1,900 to 700 K, at no pressure. r²SCAN relaxed the cells to zero pressure, though a cube keeps a shear stress of about 1 GPa, and aged them: it put a vacancy (neutral, and +2) or a proton at each O, or a hydride beside each metal atom, relaxed, undid that and relaxed again, and kept any form that was over 0.04 eV lower with no O–O or metal–metal bond. A wider search can still find lower ones. A sputtered or ALD film isn't made so, and its structure may differ.", "known_errors": "At 14 sites of seven such defects in two compositions, r²SCAN's search was repeated with about twice the starts and paths. Two, of F and Cl in an O's place, found lower starts and hadn't ended. Of the others' 14 lowest barriers, eight stayed within 0.05 eV, and six fell, by 3 to 23%, so a lower hop is often missed. Converged again in cells four times as large, in r²SCAN at the lower cutoff, 13 barriers moved by 0.06 eV (root mean square; 4% of their mean), and one of them by about 20%. Another, which moves 26 atoms, didn't converge there. At the same structures, 94 r²SCAN barriers, none of them O₂'s, differed in VASP by 0.05 eV (root mean square; 4% of their mean), and the oxide ion's by 9%. Against the RPA at the same structures, 131 barriers of F, Cl, N₂ and the oxide ion differed by 8% in r²SCAN, 4% in HSE06, 5% in DD-PBE0 and 14% in HISS (root mean squares, over their mean of 1.3 eV). These defects' prefactors weren't tested, and nor was the harmonic approximation.", "lab_check": "We know of no measured barrier or rate that is surely this defect's, so these values are unchecked.", "cell": {"atoms": "In24 Ga24 Zn24 O96", "side_Å": 12.87, "film's_density_g/cm³": 5.75}, "site": "cell 4, site 121 (InGa2Zn), an O that was chosen at random, apart from its cell's others", "charges": [{"charge": "+1", "start": {"it_is": "a fluoride ion", "its_anions": [{"atom": "F", "its_metals_(and_how_many_O_each_has)": "Ga at 1.87 Å (4 O), Zn at 2.13 Å (4 O), In at 2.20 Å (5 O)", "Bader_charge_e": -0.79}]}, "search": "18 relaxations at neighbouring places, 13 NEBs and 16 saddles, some of which may be the same", "hops": [{"hop": "F moves to another place", "its_move_Å": 3.92, "its_metals": {"kept": "none", "lost": "InGaZn", "gained": "InZn"}, "from_its_site_at_the_start_and_the_end_Å": [1.0, 4.6], "an_O_ends_within_1_Å_of_where_it_was": false, "saddles_on_the_way": 1, "film's_change": {"furthest_move": "F by 3.92 Å", "move_over_0.5_Å": "1 F, 1 Zn and 1 O", "bonds_broken": "2 Zn–O"}, "saddle": {"its_unstable_mode_moves_most": "F", "its_anions": [{"atom": "F", "its_metals_(and_how_many_O_each_has)": "Zn at 1.99 Å (3 O), Ga at 2.34 Å (4 O)", "Bader_charge_e": -0.81}], "atoms_within_3.5_Å_of_the_moving_F_xyz": "F 0.00 0.00 0.00; Zn 1.79 -0.71 0.51; Ga -2.29 -0.39 0.22; O -1.99 1.51 0.42; O 0.81 -2.47 -0.05; O -1.61 -1.07 1.80; Ga -0.33 -2.17 -1.49; In -1.05 0.88 2.42; O 0.18 -1.01 -2.80; O -2.07 -2.00 -0.79; O 2.93 0.10 -0.87; Zn -1.64 2.17 -1.46; Zn 1.96 -0.21 -2.64; Zn -0.50 -3.00 1.47; O 2.40 -0.55 2.39", "imaginary_wavenumber_cm⁻¹": 103}, "end": {"it_is": "a fluoride ion", "its_anions": [{"atom": "F", "its_metals_(and_how_many_O_each_has)": "Zn at 1.93 Å (3 O), In at 2.07 Å (5 O)", "Bader_charge_e": -0.78}]}, "end_over_the_start_eV": {"r²SCAN": 0.51, "HSE06": 0.47, "DD-PBE0": 0.48, "HISS": 0.42, "HSE06, relaxed": 0.49}, "barrier_eV": {"r²SCAN": 1.02, "HSE06": 1.04, "DD-PBE0": 1.08, "HISS": 1.16, "HSE06, relaxed": 1.06}, "barrier's_range_across_methods": {"eV": 0.14, "percent_of_their_mean": 13}, "zero-point_change_eV": -0.02, "rates": {"100 °C": {"prefactor_THz": 5.3, "log10_of_the_rate_per_second": {"r²SCAN": -1.0, "HSE06": -1.4, "DD-PBE0": -1.8, "HISS": -2.9, "HSE06, relaxed": -1.6}, "range_in_decades": 1.9}, "250 °C": {"prefactor_THz": 5.0, "log10_of_the_rate_per_second": {"r²SCAN": 2.9, "HSE06": 2.6, "DD-PBE0": 2.3, "HISS": 1.5, "HSE06, relaxed": 2.5}, "range_in_decades": 1.4}, "400 °C": {"prefactor_THz": 4.8, "log10_of_the_rate_per_second": {"r²SCAN": 5.1, "HSE06": 4.9, "DD-PBE0": 4.6, "HISS": 4.0, "HSE06, relaxed": 4.8}, "range_in_decades": 1.1}}}], "barriers_of_the_other_hops_that_were_found,_in_r²SCAN_at_the_lower_cutoff_eV": [2.0, 2.07, 2.35, 2.5], "notes": ["r²SCAN's search also met a minimum 0.12 eV under the start, with the defect 3.4 Å away and 3 of the atoms moved by over 0.5 Å."]}], "note_on_the_runs": "A run of rough relaxations has up to four, with the time of all and the steps of the longest.", "run_times": ["rough r²SCAN relaxations of a search, in our DFT code, 5 runs (168 atoms): 627 to 1,261 s each on 4 vCPUs (AMD EPYC, Intel Xeon).", "rough r²SCAN bands, with their saddles and descents, in our DFT code, 13 runs (168 atoms): 373 to 9,426 s each on 4 vCPUs (AMD EPYC, Intel Xeon).", "r²SCAN saddle search and single point, in our DFT code (168 atoms): 452 s on 8 vCPUs (Intel Xeon).", "single points in HSE06, DD-PBE0, HISS, with the search for lower states, in our DFT code, 2 runs (168 atoms): 48 to 55 s each on one H100.", "HSE06 saddle search and single point, in our DFT code (168 atoms): 34 s on one H100.", "r²SCAN relaxation and single point, in our DFT code (168 atoms): 368 s on 8 vCPUs (Intel Xeon).", "HSE06 relaxation and single point, in our DFT code (168 atoms): 24 s on one H100.", "the whole cell's rough r²SCAN force constants, by finite differences, in our DFT code, 2 runs (168 atoms): 212 to 222 s each on one H100."]}